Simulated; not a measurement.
{"formula": "Y2CoGa4Ge2", "space_group": "I4/mmm", "property": "plasma frequency and Fermi velocity", "method": {"name": "r²SCAN", "program": "The DFT code and BoltzTraP2 26.3.1", "known_error": "In our tests on 28 metals, its plasma frequencies missed the measured ones by 13% in the median and were mostly too high, most of all in the magnets Fe and FeSn, at 1.7 and 2.6 times the measured."}, "notes": ["BoltzTraP2 interpolated the bands from 2044 irreducible k-points. The sums over the Fermi surface are at 300 K, without spin–orbit coupling. The plasma frequency is Drude's, unscreened. All electrons are taken to have one mean free path λ, which isn't calculated. Correlations that make electrons heavier are left out."], "structure": {"cell": {"a": 4.147, "c": 19.288}, "sites": [["Y", "4e", 0, 0, 0.1796], ["Co", "2a", 0, 0, 0], ["Ga", "8g", 0, 0.5, 0.0657], ["Ge", "4e", 0, 0, 0.3324]], "relaxed_in": "r²SCAN", "starting_structure": "a guess, made by putting other elements into another crystal's structure, and relaxing or resizing it with learned potentials"}, "values": {"plasma_frequency_eV": 3.47, "rms_fermi_velocity_1e5_m_per_s": 6.05, "resistivity_times_mean_free_path_1e-16_ohm_m2": 25.4, "lowest_plasma_frequency_eV": 2.11, "highest_plasma_frequency_eV": 3.98, "resistivity_times_mean_free_path_along_best_axis_1e-16_ohm_m2": 19.2, "resistivity_times_mean_free_path_along_worst_axis_1e-16_ohm_m2": 71.3}, "ground_state": {"method": "r²SCAN", "program": "dft", "energy_above_hull_meV_per_atom": 0, "magnetic_order": "none"}, "notes_on_the_results": {"notes": ["The plasma frequency is 3.98 eV in the ab plane and 2.11 along c, with a root mean square of 3.47. On their own k-mesh, these sums have 0.23 states per eV and atom at the Fermi level.", "The resistivity times λ is 19.2 × 10⁻¹⁶ Ω m² in the ab plane and 71.3 along c, with a harmonic mean of 25.4."]}, "run_times": {"this_property": ["r²SCAN single point with band energies (9 atoms, 256 k-points, bands at 60 k-points): 13 s on 4 vCPUs (AMD EPYC).", "r²SCAN single point with band energies, 8 runs (9 atoms, 256 k-points): from 11 s (bands at 157 k-points) to 45 s (bands at 2,044 k-points) on 16 vCPUs (AMD EPYC), summing to 2.6 min.", "BoltzTraP2, band interpolation and Boltzmann transport, 5 runs (9 atoms, 4 bands): from 5 s (60 irreducible k-points) to 40 s (2,044 irreducible k-points) on 4 vCPUs (AMD EPYC), summing to 67 s.", "Together these used 47 vCPU-minutes."]}}